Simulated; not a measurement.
{"formula": "Zr6Ni16Ga7", "space_group": "Fm-3m", "property": "orbital make-up of the electronic states", "method": {"name": "r²SCAN, with Löwdin's projections of the states", "program": "our DFT code", "known_error": "In our tests on 61 crystals, our DFT code and VASP agreed within 0.05 eV on a centre and 1 point on a share nine times in ten, but another choice of orbitals often changes a share by 10 to 60% of itself, and typically moves a centre by 0.1 eV, or by 0.3 for an early metal's d and 0.7 for a metal's p."}, "notes": ["Our DFT code projects the states on free atoms' orbitals, made orthogonal by Löwdin's method, and our own script averages over energy, so counts and shares are approximate.", "A shell's centre is the mean energy of the middle 80% of its filled states, over all its element's atoms, and its marks are the means around their 10% and 90% points. Its count includes its share of the bonds, so a formally empty shell has one too.", "Energies are from the Fermi level, and states are counted down to −12 eV, or −17 for Zr 4d, Ga 4s and Ga 4p. A shell may have gaps between its marks, so its centre is a mean and needn't be a level. Weight in a distant band can pull a mark far out, and the centre too.", "Densities of states are of both spins, and are converged to about 5%, except beside narrow peaks and in dips. Those at the Fermi level are averaged over about 0.1 eV, so beside a steep edge they take in its tail.", "The rest of the states lies in shells that aren't named, such as most elements' outer s, or in no orbital, as between the atoms. Most metals' empty p shells aren't projected on, so their neighbours' counts and shares take in part of that weight."], "values": {"filled_shells": {"Zr 4d": {"electrons_per_atom": 3.0, "centre_eV": -2.31, "lower_mark_eV": -5.5, "upper_mark_eV": -0.4}, "Ni 3d": {"electrons_per_atom": 8.8, "centre_eV": -2.07, "lower_mark_eV": -3.5, "upper_mark_eV": -0.9}, "Ga 4s": {"electrons_per_atom": 1.2, "centre_eV": -7.65, "lower_mark_eV": -9.3, "upper_mark_eV": -3.6}, "Ga 4p": {"electrons_per_atom": 2.7, "centre_eV": -3.59, "lower_mark_eV": -6.0, "upper_mark_eV": -0.8}}, "states_at_the_fermi_level_per_eV_per_atom": 0.75, "mean_states_per_eV_per_atom_in_ranges_from_the_fermi_level": {"−1.5 to 0 eV": 1.16, "−0.3 to 0 eV": 0.84, "0 to 0.3 eV": 0.59, "0 to 1.5 eV": 0.55}, "shares_at_the_fermi_level_percent": {"Ni 3d": 52, "Zr 4d": 23, "Ga 4p": 14, "Ga 4s": 1, "the rest": 10}, "states_at_the_fermi_level_per_eV_per_atom_of_its_element": {"Zr 4d": 0.84, "Ni 3d": 0.71, "Ga 4s": 0.044, "Ga 4p": 0.42}}, "structure": {"cell": {"a": 11.601}, "sites": [["Zr", "24e", 0.291, 0, 0], ["Ni", "32f", 0.1206, 0.1206, 0.1206], ["Ni", "32f", 0.3306, 0.3306, 0.3306], ["Ga", "4a", 0, 0, 0], ["Ga", "24d", 0, 0.25, 0.25]], "relaxed_in": "r²SCAN", "starting_structure": "a guess, made by putting other elements into another crystal's structure, and relaxing or resizing it with learned potentials"}, "ground_state": {"method": "r²SCAN", "program": "our DFT code", "energy_above_hull_meV_per_atom": 0, "magnetic_order": "none"}, "notes_on_the_results": {"notes": ["Within 1.5 eV of the Fermi level the density of states, per eV and atom and averaged over about 0.1 eV, is highest (2.78) at the lower end of that range. Within 1.5 eV of the Fermi level it is lowest (0.40) at +0.90 eV."]}, "run_times": {"this_property": ["Our DFT code, r²SCAN single point with density of states (29 atoms, 6×6×6 k-mesh, 10×10×10 k-mesh for the density of states): 69 s on 16 vCPUs (Intel Xeon)."]}}